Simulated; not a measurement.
{"series": "Adsorption of BuSH on TiN(111)", "what_changes": "how the surface is ended", "about": "These values are gathered from the members' own records, and the series may have further members that aren't given here. A pair of members is compared in the methods that have both. The methods disagree on it if two put it in opposite orders, each by more than any stated margin, and it's otherwise too close to tell if one is within that margin. Signs are counted likewise. A percentage is null where the mean size is within the margin. Agreement between methods doesn't show that they're right.", "quantities": [{"quantity": "adsorption energy, in eV", "methods_and_checks": ["Plane-wave PAW DFT, with one adsorbate in a periodic slab's cell. A learned potential proposed the poses, r²SCAN+rVV10 relaxed the best, and the other functionals took its lowest structure, which they relaxed again on metals and left as it was elsewhere, so another form may be lower in them. Each value is for the lowest structure found in which the adsorbate stays whole, counted from the clean slab and the free adsorbate, and is negative for binding. A member that reacted in every start, or in effect in its lowest structure, is missing. Reactions weren't searched for and no barrier was calculated, so a member with no remark on a lower product may be only metastable too. Members can also differ in their cell, as each one's coverage shows, and unlike surfaces in their slab's thickness and in how fully they're ended."], "members": [{"member": "TiN(111), with a full layer of NH in the places of the next N", "note": "1.1 per nm²; no bond to the surface; its class is unchecked against measurements", "r²SCAN+rVV10": -0.61, "rev-vdW-DF2": -0.53, "vdW-DF2": -0.52}, {"member": "TiN(111), with a full layer of O in the places of the next N", "note": "1.1 per nm²; S bonded to the surface's Ti at 2.68 Å; its class is unchecked against measurements; its own record has a doubt", "r²SCAN+rVV10": -0.62, "rev-vdW-DF2": -0.54, "vdW-DF2": -1.12}, {"member": "TiN(111), with a full layer of O in the places of the next N, and H on one O in three", "note": "1.1 per nm²; hydrogen-bonded; its class is unchecked against measurements", "r²SCAN+rVV10": -0.87, "rev-vdW-DF2": -0.79, "vdW-DF2": -0.74}], "agreement": {"margin": 0.05, "all methods": {"on_each_member's_sign": {"agree": 3, "disagree": 0}, "on_each_pair's_order": {"agree": 1, "disagree": 1, "too_close_to_tell": 1}}, "rev-vdW-DF2 against r²SCAN+rVV10": {"on_each_member's_sign": {"agree": 3, "disagree": 0}, "on_each_pair's_order": {"agree": 2, "disagree": 0, "too_close_to_tell": 1}, "mean_difference": 0.08, "mean_absolute_difference_as_percent_of_the_mean_size": 11.4, "mean_absolute_difference_in_changes_between_members_as_percent_of_their_mean_size": 0.0}, "vdW-DF2 against r²SCAN+rVV10": {"on_each_member's_sign": {"agree": 3, "disagree": 0}, "on_each_pair's_order": {"agree": 1, "disagree": 1, "too_close_to_tell": 1}, "mean_difference": -0.0933, "mean_absolute_difference_as_percent_of_the_mean_size": 34.3, "mean_absolute_difference_in_changes_between_members_as_percent_of_their_mean_size": 242.3}}}]}